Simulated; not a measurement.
{"material": "Pnma GdGaO₃(110) on R-3 ZnPtF₆(01-12)", "family": "junctions of semiconductors and insulators", "design": {"substrate": "ZnPtF6", "film": "GdGaO3", "fit": 1}, "method": "One abrupt interface between two stoichiometric slabs in vacuum, at 0 K, with the film strained to the substrate. Indices are on the axes of each space group's standard setting. Each crystal was relaxed beforehand in r²SCAN+rVV10 in VASP. The learned potential PET-MAD ranked its faces and endings, and with D3 chose the arrangement, and but for magnetic metals and some other magnets set the film's thinning and inner displacements and each slab's far face, which DFT holds as they are. r²SCAN+rVV10 in our DFT code (PAW, 480 eV, dipole correction) relaxed up to 6 Å on each side of the interface, and the same atoms of each slab alone, for up to three pairs of endings. The values are those of the pair with the highest work of separation less the cost of its two cuts, which is the potential's less what the bare slabs gain in DFT. Band edges are those of the unstrained bulk crystals in HSE06, plus any spin–orbit shift from r²SCAN in VASP, lined up by the atoms' potentials in each slab's middle, and followed to the interface along any field there.", "check_against_measurements": {"summary": "The valence offsets were compared with published measurements on 103 pairs, whatever face was measured, and the conduction offsets on 40, many of them derived from measured gaps. They were 0.91 and 0.93 eV off (root mean square). Half of the valence offsets were within 0.38 eV, but 19 missed by over 1 eV, and the worst by 3.9 eV. Sorted afterwards, those with a face that is said to be made neutral by a partly filled plane, or with a warning of a field, did no better than predicting no change, and those with a gap of over 6 eV were about 1.2 eV off. The work and the dipole are unchecked. About a fifth of the library was added after this comparison: most of its magnets, ordered alloys and semimetals, every crystal of over 24 atoms, and those with Pr, Nd or a noble gas.", "properties": {"valence offset": {"bar": "missed, with a mean error in a change of 0.92 eV, against a bar of 0.35 and 1.76 for predicting no change", "least_change_taken_as_resolved": "0.95 eV"}, "conduction offset": {"bar": "missed, with a mean error in a change of 0.70 eV, against a bar of 0.35 and 1.42 for predicting no change", "least_change_taken_as_resolved": "0.95 eV"}}}, "known_limit": "Where our DFT code holds a lanthanide's 4f shell in the core, it uses pslibrary's PAW files with an added f projector. That projector was set by agreement with VASP, so a repeat in VASP isn't wholly independent. Our DFT code often warns that a k-mesh, which is shifted off Γ, lacks the crystal's symmetry. For 107 bulk crystals with that warning, the HSE06 gaps were within 0.1 eV of VASP's. Its effect on the slabs is untested.", "warnings": ["The 4f electrons of Gd are held in the core, as for a trivalent atom, by pslibrary's PAW files with an added f projector that was set by agreement with VASP.", "Nothing tests how far the two crystals would react in time, or whether this interface could be grown. Other faces, endings or oxygen contents can give very different values."], "caution": "Some of these results are doubtful; see the notes after them.", "substrate": {"formula": "ZnPtF6", "space_group": "R-3", "lattice_lengths_A": [4.885, 4.885, 13.763], "face": "(01-12)", "cells_in_the_ending": 1, "outer_planes_before_relaxing": "F, F₂ at 1.2 Å, ZnPt at 1.8 Å, F₂ at 2.4 Å (the cut goes through a plane of F₂, and leaves it partly filled, with F)", "on_the_relaxed_bare_face": "each element's outermost atom lies at a depth of 0.0 Å for F, 1.7 Å for Pt and 1.9 Å for Zn", "hse06_gap_eV": 4.27, "r2scan_rvv10_gap_without_spin_orbit_coupling_eV": 2.73, "spin_orbit_coupling_included": true, "bare_ionisation_energy_eV": 10.17, "bare_electron_affinity_eV": 5.9}, "film": {"formula": "GdGaO3", "space_group": "Pnma", "lattice_lengths_A": [5.528, 7.578, 5.285], "face": "(110)", "cells_in_the_ending": 1, "outer_planes_before_relaxing": "GdO, O at 0.4 Å, O at 0.7 Å, Ga₂ at 1.4 Å (the cut goes through a plane of Gd₂O₄, and leaves it partly filled, with GdO₂)", "on_the_relaxed_bare_face": "each element's outermost atom lies at a depth of 0.0 Å for O, 0.1 Å for Gd and 1.1 Å for Ga", "note": "The lattice lengths are the unstrained crystal's, and the bare levels the strained film's.", "hse06_gap_eV": 5.82, "r2scan_rvv10_gap_without_spin_orbit_coupling_eV": 4.77, "spin_orbit_coupling_included": true, "bare_ionisation_energy_eV": 7.02, "bare_electron_affinity_eV": 1.19}, "fit": "1 cell of GdGaO₃(110) on 2 of ZnPtF₆(01-12), with [001] along [01-1-1], in 52.6 Å² and 170 atoms; the film is strained by +4.1% and +1.9% in the plane and −1.6% along its normal", "values": {"valence_offset_eV": 0.28, "conduction_offset_eV": 1.83, "work_of_separation_J_per_m2": 1.34, "shortest_distance_across_A": 1.89, "interface_dipole_eV": -2.88, "alignment": "staggered (type II), with the lower conduction edge in ZnPtF₆ and the higher valence edge in GdGaO₃"}, "standard_errors": {"work_of_separation_J_per_m2": 0.04, "valence_offset_eV": 0.19, "conduction_offset_eV": 0.19, "interface_dipole_eV": 0.63, "shortest_distance_across_A": 0.02}, "definitions": {"valence_offset_eV": "The film's valence edge less the substrate's.", "conduction_offset_eV": "The film's conduction edge less the substrate's.", "work_of_separation_J_per_m2": "The energy to part the interface into two relaxed slabs, with the film still strained.", "shortest_distance_across_A": "The shortest distance between an atom of the substrate and one of the film.", "interface_dipole_eV": "How far joining raises the film's levels against the substrate's, from where a common vacuum level puts them.", "standard_errors": "Rough allowances for tied endings, a field in a slab, charge in r²SCAN's bands or a semimetal's gap on the k-mesh. They aren't statistical, and leave out the method's own error."}, "search": ["the learned potential PET-MAD, with D3's dispersion, relaxed 64 placings of 2 pairs of endings, and has a work of separation of 1.38 J/m² for this one", "ZnPtF₆ ends, before relaxing and in one cell of its face, in F, F₂ at 1.2 Å, ZnPt at 1.8 Å, F₂ at 2.4 Å (the cut goes through a plane of F₂, and leaves it partly filled, with F)", "GdGaO₃ ends, before relaxing and in one cell of its face, in GdO, O at 0.4 Å, O at 0.7 Å, Ga₂ at 1.4 Å (the cut goes through a plane of Gd₂O₄, and leaves it partly filled, with GdO₂)", "the potential has no spin, and was given Y in place of Gd"], "other_endings": ["in the same DFT with GdGaO₃ ending in O₂, GdO at 0.5 Å, Ga₂ at 1.3 Å, GdO at 2.0 Å (the cut goes through a plane of GdO₄, and leaves it partly filled, with O₂), which ranks 0.04 J/m² behind: valence offset +0.65 eV, conduction offset +2.20 eV, dipole −1.62 eV and work of separation 1.25 J/m², with a bare ionisation energy of 7.90 eV for GdGaO₃ and O–Zn nearest across (its joined cell's furthest atom, of O, moved 0.81 Å)", "another pair of endings ties with the first, in this ranking or in the potential's alone, so its values could have come first"], "bonding": "shortest distance across 1.89 Å (O–Zn, the film's atom first); contacts within 1.17 times their covalent radii and 0.7 Å of both atoms' shortest: O–Zn 3.8 per nm² at 1.89–1.96 Å, Ga–F 1.9 per nm² at 2.09 Å, Gd–F 5.7 per nm² at 2.38–2.57 Å", "structure": {"cell_A": [[0.0, 5.385, 0.0], [-9.769, 0.0, 0.0], [0.0, 0.0, 51.2]], "symbols": "F F F Zn Pt F F F F F F Zn Pt F F F F F F Zn Pt F F F F F F Zn Pt F F F F F F Zn Pt F F F F F F Zn Pt F F F F F F Zn Pt F F F F F F Zn Pt F F F F F F Zn Pt F F F F F F Zn Pt F F F Gd O O O Ga Ga O Gd O O O O Gd O Ga Ga O Gd O O O O Gd O Ga Ga O Gd O O O O Gd O Ga Ga O Gd O O O O Gd O Ga Ga O Gd O O O O Gd O Ga Ga O Gd O O O O Gd O Ga Ga O Gd O O O O Gd O Ga Ga O Gd O O O O Gd O Ga Ga O O O Gd", "substrate_atoms": 80, "positions_from_the_learned_potential_A": [[-1.72, 4.91, 6.71], [-4.01, 0.3, 7.88], [-3.3, 3.0, 7.86], [-4.81, 1.94, 8.62], [-2.44, 4.66, 8.43], [-1.6, 0.95, 8.99], [-0.87, 3.64, 8.96], [-3.21, 4.38, 10.26], [-4.04, 1.69, 10.41], [-1.56, 2.42, 11.53], [-0.8, 5.15, 11.55], [-2.45, 4.13, 12.11], [-4.88, 1.43, 12.15], [-4.09, 3.12, 12.71], [-3.3, 0.46, 12.72], [-0.79, 1.19, 13.9], [-1.65, 3.89, 13.97], [-4.03, 4.62, 15.14], [-3.24, 1.96, 15.16], [-4.88, 0.95, 15.74], [-2.44, 3.65, 15.74], [-1.64, 5.33, 16.31], [-0.85, 2.68, 16.33], [-3.23, 3.4, 17.5], [-4.09, 0.72, 17.57], [-1.59, 1.45, 18.75], [-0.8, 4.18, 18.76], [-2.45, 3.17, 19.27], [-4.88, 0.47, 19.36], [-4.07, 2.14, 19.92], [-3.28, 4.89, 19.92], [-0.72, 0.26, 21.15], [-1.69, 2.96, 21.09], [-4.23, 3.66, 22.19], [-3.38, 0.98, 22.31], [-4.95, 5.24, 23.22], [-2.65, 2.7, 22.74], [-1.87, 4.47, 23.17], [-1.12, 1.68, 23.42], [-3.6, 2.25, 24.4], [-6.6, 4.91, 6.71], [-8.9, 0.3, 7.88], [-8.19, 3.0, 7.86], [-9.69, 1.94, 8.62], [-7.33, 4.66, 8.43], [-6.49, 0.95, 8.99], [-5.76, 3.64, 8.96], [-8.09, 4.38, 10.26], [-8.92, 1.69, 10.41], [-6.44, 2.42, 11.53], [-5.68, 5.15, 11.55], [-7.34, 4.13, 12.11], [-9.76, 1.43, 12.15], [-8.97, 3.12, 12.71], [-8.18, 0.46, 12.72], [-5.68, 1.19, 13.9], [-6.54, 3.89, 13.97], [-8.92, 4.62, 15.14], [-8.12, 1.96, 15.16], [-9.77, 0.95, 15.74], [-7.33, 3.65, 15.74], [-6.53, 5.33, 16.31], [-5.74, 2.68, 16.33], [-8.12, 3.4, 17.5], [-8.98, 0.72, 17.57], [-6.47, 1.45, 18.75], [-5.68, 4.18, 18.76], [-7.32, 3.18, 19.31], [-9.76, 0.48, 19.33], [-8.97, 2.17, 19.88], [-8.18, 4.89, 19.93], [-5.62, 0.21, 21.16], [-6.59, 2.95, 21.19], [-8.96, 3.49, 22.28], [-8.02, 0.92, 22.18], [-9.58, 5.27, 22.86], [-7.37, 2.58, 22.92], [-6.7, 4.27, 23.64], [-5.86, 1.6, 23.66], [-8.14, 2.3, 24.71], [-1.89, 1.01, 44.43], [-3.95, 0.15, 44.49], [-1.86, 3.22, 44.37], [-9.49, 1.58, 44.06], [-0.24, 3.26, 43.36], [-5.15, 0.8, 43.3], [-1.47, 5.24, 42.69], [-3.3, 3.8, 42.67], [-8.48, 4.05, 42.63], [-6.55, 1.73, 42.47], [-5.45, 4.59, 42.3], [-3.72, 1.61, 42.25], [-8.7, 0.81, 42.16], [-1.08, 2.53, 41.8], [-2.01, 0.9, 41.17], [-6.87, 3.47, 41.49], [-3.12, 4.71, 40.62], [-5.16, 0.75, 40.42], [-0.28, 0.28, 40.32], [-8.24, 2.42, 40.31], [-7.23, 5.1, 40.23], [-5.44, 2.95, 40.06], [-0.51, 3.47, 39.89], [-2.66, 1.94, 39.7], [-3.68, 3.53, 39.14], [-8.56, 0.84, 39.13], [-4.74, 5.15, 38.47], [-6.77, 3.62, 38.31], [-1.98, 4.1, 38.18], [-0.18, 1.93, 38.05], [-8.87, 4.59, 38.02], [-7.12, 1.42, 37.89], [-2.28, 0.94, 37.76], [-4.33, 2.44, 37.6], [-5.37, 0.84, 36.94], [-0.49, 3.53, 36.94], [-6.41, 4.62, 36.28], [-8.46, 0.74, 36.11], [-3.62, 0.25, 35.98], [-1.88, 2.47, 35.86], [-0.8, 5.14, 35.82], [-8.76, 2.97, 35.69], [-3.97, 3.44, 35.56], [-6.01, 1.91, 35.4], [-7.07, 3.53, 34.74], [-2.19, 0.84, 34.74], [-8.13, 5.15, 34.08], [-0.39, 3.62, 33.91], [-5.37, 4.1, 33.78], [-3.57, 1.93, 33.66], [-2.49, 4.59, 33.62], [-0.74, 1.42, 33.49], [-5.68, 0.94, 33.36], [-7.73, 2.44, 33.2], [-8.76, 0.84, 32.54], [-3.88, 3.53, 32.54], [-0.03, 4.62, 31.88], [-2.09, 0.74, 31.72], [-7.02, 0.25, 31.59], [-5.27, 2.47, 31.46], [-4.19, 5.14, 31.42], [-2.39, 2.97, 31.3], [-7.37, 3.44, 31.17], [-9.4, 1.91, 31.0], [-0.68, 3.53, 30.38], [-5.57, 0.84, 30.27], [-1.69, 5.16, 29.76], [-3.83, 3.58, 29.58], [-8.85, 4.08, 29.33], [-6.91, 1.98, 29.35], [-5.88, 4.57, 29.19], [-4.07, 1.37, 29.16], [-8.91, 0.93, 29.04], [-1.3, 2.45, 28.87], [-2.32, 0.86, 28.31], [-6.92, 3.4, 27.9], [-3.36, 4.56, 27.7], [-5.13, 0.57, 27.1], [-0.59, 0.44, 27.22], [-8.42, 2.31, 27.17], [-7.4, 5.14, 27.03], [-5.45, 2.81, 26.88], [-0.42, 3.62, 27.2], [-3.1, 1.62, 26.74], [-3.69, 3.38, 26.16], [-8.55, 0.8, 26.0], [-4.26, 4.96, 25.12], [-1.86, 3.65, 25.67], [-9.54, 5.35, 24.76], [-2.04, 0.38, 25.18]], "relaxed_positions_A": [[-1.72, 4.91, 6.71], [-4.01, 0.3, 7.88], [-3.3, 3.0, 7.86], [-4.81, 1.94, 8.62], [-2.44, 4.66, 8.43], [-1.6, 0.95, 8.99], [-0.87, 3.64, 8.96], [-3.21, 4.38, 10.26], [-4.04, 1.69, 10.41], [-1.56, 2.42, 11.53], [-0.8, 5.15, 11.55], [-2.45, 4.13, 12.11], [-4.88, 1.43, 12.15], [-4.09, 3.12, 12.71], [-3.3, 0.46, 12.72], [-0.79, 1.19, 13.9], [-1.65, 3.89, 13.97], [-4.03, 4.62, 15.14], [-3.24, 1.96, 15.16], [-4.88, 0.95, 15.74], [-2.44, 3.65, 15.74], [-1.64, 5.33, 16.31], [-0.85, 2.68, 16.33], [-3.23, 3.4, 17.5], [-4.09, 0.72, 17.57], [-1.59, 1.45, 18.75], [-0.8, 4.18, 18.76], [-2.46, 3.17, 19.28], [-4.89, 0.47, 19.35], [-4.09, 2.15, 19.91], [-3.3, 4.89, 19.92], [-0.73, 0.24, 21.12], [-1.71, 2.97, 21.11], [-4.25, 3.71, 22.22], [-3.44, 1.0, 22.33], [-4.92, 5.23, 23.37], [-2.68, 2.72, 22.76], [-1.88, 4.48, 23.17], [-1.14, 1.71, 23.42], [-3.63, 2.28, 24.41], [-6.6, 4.91, 6.71], [-8.9, 0.3, 7.88], [-8.19, 3.0, 7.86], [-9.69, 1.94, 8.62], [-7.33, 4.66, 8.43], [-6.49, 0.95, 8.99], [-5.76, 3.64, 8.96], [-8.09, 4.38, 10.26], [-8.92, 1.69, 10.41], [-6.44, 2.42, 11.53], [-5.68, 5.15, 11.55], [-7.34, 4.13, 12.11], [-9.76, 1.43, 12.15], [-8.97, 3.12, 12.71], [-8.18, 0.46, 12.72], [-5.68, 1.19, 13.9], [-6.54, 3.89, 13.97], [-8.92, 4.62, 15.14], [-8.12, 1.96, 15.16], [-9.77, 0.95, 15.74], [-7.33, 3.65, 15.74], [-6.53, 5.33, 16.31], [-5.74, 2.68, 16.33], [-8.12, 3.4, 17.5], [-8.98, 0.72, 17.57], [-6.47, 1.45, 18.75], [-5.68, 4.18, 18.76], [-7.32, 3.16, 19.32], [-9.77, 0.47, 19.33], [-8.97, 2.16, 19.88], [-8.19, 4.88, 19.9], [-5.65, 0.23, 21.12], [-6.58, 2.91, 21.18], [-8.96, 3.52, 22.26], [-8.07, 0.93, 22.22], [-9.6, 5.27, 22.91], [-7.38, 2.59, 22.91], [-6.7, 4.29, 23.6], [-5.88, 1.6, 23.63], [-8.14, 2.33, 24.68], [-1.83, 1.02, 44.51], [-3.89, 0.16, 44.57], [-1.8, 3.23, 44.46], [-9.43, 1.59, 44.14], [-0.18, 3.27, 43.44], [-5.09, 0.82, 43.38], [-1.41, 5.26, 42.77], [-3.24, 3.81, 42.75], [-8.42, 4.07, 42.71], [-6.49, 1.75, 42.55], [-5.4, 4.6, 42.39], [-3.66, 1.63, 42.33], [-8.64, 0.83, 42.24], [-1.03, 2.55, 41.88], [-1.95, 0.92, 41.25], [-6.81, 3.49, 41.57], [-3.06, 4.72, 40.7], [-5.1, 0.76, 40.5], [-0.22, 0.29, 40.4], [-8.18, 2.44, 40.39], [-7.17, 5.11, 40.31], [-5.38, 2.96, 40.14], [-0.46, 3.48, 39.97], [-2.6, 1.96, 39.78], [-3.62, 3.55, 39.22], [-8.5, 0.85, 39.22], [-4.68, 5.17, 38.55], [-6.71, 3.64, 38.39], [-1.92, 4.11, 38.26], [-0.12, 1.94, 38.14], [-8.81, 4.6, 38.1], [-7.06, 1.44, 37.97], [-2.23, 0.96, 37.84], [-4.28, 2.45, 37.68], [-5.31, 0.85, 37.02], [-0.43, 3.55, 37.02], [-6.35, 4.64, 36.36], [-8.4, 0.75, 36.19], [-3.57, 0.27, 36.06], [-1.82, 2.49, 35.94], [-0.74, 5.15, 35.9], [-8.71, 2.98, 35.77], [-3.92, 3.45, 35.64], [-5.95, 1.93, 35.48], [-7.01, 3.55, 34.82], [-2.13, 0.85, 34.82], [-8.07, 5.17, 34.16], [-0.33, 3.64, 34.0], [-5.31, 4.11, 33.87], [-3.51, 1.94, 33.74], [-2.43, 4.6, 33.7], [-0.69, 1.44, 33.57], [-5.62, 0.96, 33.45], [-7.67, 2.45, 33.28], [-8.71, 0.85, 32.62], [-3.82, 3.55, 32.62], [0.03, 4.64, 31.96], [-2.03, 0.75, 31.8], [-6.96, 0.27, 31.67], [-5.21, 2.49, 31.54], [-4.13, 5.15, 31.5], [-2.33, 2.98, 31.38], [-7.31, 3.45, 31.25], [-9.35, 1.93, 31.09], [-0.62, 3.53, 30.47], [-5.52, 0.85, 30.38], [-1.59, 5.13, 29.79], [-3.76, 3.59, 29.64], [-8.77, 4.05, 29.37], [-6.83, 1.98, 29.37], [-5.84, 4.61, 29.25], [-4.02, 1.36, 29.26], [-8.86, 0.92, 29.11], [-1.27, 2.42, 28.97], [-2.29, 0.87, 28.39], [-6.93, 3.44, 27.98], [-3.27, 4.6, 27.72], [-5.15, 0.62, 27.25], [-0.57, 0.48, 27.22], [-8.39, 2.33, 27.2], [-7.42, 5.16, 27.1], [-5.42, 2.88, 26.97], [-0.46, 3.61, 27.26], [-3.07, 1.67, 26.83], [-3.67, 3.41, 26.23], [-8.57, 0.82, 26.06], [-4.27, 5.0, 25.2], [-1.85, 3.66, 25.65], [-9.52, 5.36, 24.79], [-2.03, 0.44, 25.23]], "largest_force_eV_per_A": 0.036}, "notes_on_the_results": {"warnings": ["ZnPtF₆'s bare levels, and so the dipole, are those of its partly filled plane, and may be far from a real surface's. So may the line-up, where the crystals hardly bond.", "GdGaO₃'s bare levels, and so the dipole, are those of its partly filled plane, and may be far from a real surface's. So may the line-up, where the crystals hardly bond.", "The joined cell has rearranged, moving an atom of O in GdGaO₃ by 2.1 Å, and another search could end elsewhere."]}, "run_times": ["structure search with the learned potential PET-MAD and D3 (170 atoms): 1,002 s on 16 vCPUs (AMD EPYC).", "r²SCAN+rVV10 potentials and edges of a bulk crystal in our DFT code (8 atoms): 7 s on 16 vCPUs (AMD EPYC).", "HSE06 band edges of a bulk crystal in our DFT code (8 atoms): 16 s on 16 vCPUs (Intel Xeon).", "r²SCAN+rVV10 potentials and edges of a bulk crystal in our DFT code (20 atoms): 6 s on 16 vCPUs (AMD EPYC).", "HSE06 band edges of a bulk crystal in our DFT code (20 atoms): 21 s on 60 vCPUs (AMD EPYC).", "r²SCAN+rVV10 relaxation of a slab in our DFT code, 8 runs (90 to 170 atoms): 367 to 7,842 s each on 16 vCPUs (AMD EPYC, Intel Xeon).", "r²SCAN+rVV10 single point of a slab in our DFT code, 4 runs (90 to 170 atoms): 111 to 1,435 s each on 16 vCPUs (AMD EPYC, Intel Xeon).", "r²SCAN+rVV10 relaxation of a slab in our DFT code (80 atoms): 93 s on 16 vCPUs (AMD EPYC).", "r²SCAN+rVV10 single point of a slab in our DFT code (80 atoms): 42 s on 16 vCPUs (AMD EPYC)."]}